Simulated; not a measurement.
{"formula": "Cs3NbF8", "space_group": "P6_3mc", "property": "band gap", "method": {"name": "HSE06, without phonons or spin–orbit coupling, but for the values that name the coupling", "program": "dft", "known_error": "We have no test on such crystals, and in our tests on other compounds of early transition metals HSE06 was usually wider than the measured gap, mostly an edge of absorption, by 0.4 to 1.0 eV."}, "notes": ["Coordinates of k are in the reciprocal axes of the conventional cell."], "values": {"band_gap_eV": 5.21, "gap_type": "direct", "valence_top_at": "Γ", "conduction_bottom_at": "Γ", "least_direct_gap_eV": 5.21, "band_gap_with_spin_orbit_eV": 5.18}, "structure": {"cell": {"a": 8.955, "c": 6.939}, "sites": [["Cs", "6c", 0.1588, 0.8412, 0], ["Nb", "2b", "1/3", "2/3", 0.4961], ["F", "2a", 0, 0, 0.2534], ["F", "2b", "1/3", "2/3", 0.7791], ["F", "6c", 0.2113, 0.7887, 0.5675], ["F", "6c", 0.4298, 0.5702, 0.3116]], "relaxed_in": "r²SCAN", "starting_structure": "a guess, made by putting other elements into another crystal's structure, and relaxing or resizing it with learned potentials"}, "ground_state": {"method": "r²SCAN", "program": "dft", "energy_above_hull_meV_per_atom": 0, "band_gap_eV": 3.79, "magnetic_order": "none"}, "notes_on_the_results": {"notes": ["The conduction bands are as low at a point near k = (0, 0, 0.39), to within 0.01 eV.", "The gap with spin–orbit coupling is HSE06's, less the 0.03 eV that the coupling takes from the gap in r²SCAN on this structure."]}, "run_times": {"this_property": ["HSE06 single point with band energies (24 atoms, 3×3×3 k-mesh, bands at 5 k-points): 79 s on 16 vCPUs (Intel Xeon).", "r²SCAN+SOC single point with band energies (24 atoms, 36 k-points, with a search for the band edges over many further k-points): 97 s on 16 vCPUs (Intel Xeon).", "Together these used 47 vCPU-minutes.", "Of these, the runs added for a study of the band edges with spin–orbit coupling (methods run: r²SCAN+SOC) used 26 vCPU-minutes.", "A calculation may also rest on runs that weren't added for it."]}}